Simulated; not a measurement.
{"formula": "Th2OsAg", "space_group": "P2_1/m", "property": "plasma frequency and Fermi velocity", "method": {"name": "r²SCAN", "program": "The DFT code and BoltzTraP2 26.3.1", "known_error": "In our tests on 28 metals, its plasma frequencies missed the measured ones by 13% in the median and were mostly too high, most of all in the magnets Fe and FeSn, at 1.7 and 2.6 times the measured."}, "notes": ["BoltzTraP2 interpolated the bands from 2047 irreducible k-points. The sums over the Fermi surface are at 300 K, without spin–orbit coupling. The plasma frequency is Drude's, unscreened. All electrons are taken to have one mean free path λ, which isn't calculated. Correlations that make electrons heavier are left out."], "structure": {"cell": {"a": 6.319, "b": 4.272, "c": 8.147, "beta": 112.48}, "sites": [["Th", "2e", 0.217, 0.25, 0.4541], ["Th", "2e", 0.2324, 0.25, 0.917], ["Os", "2e", 0.7054, 0.25, 0.2877], ["Ag", "2e", 0.6721, 0.25, 0.7888]], "relaxed_in": "r²SCAN", "starting_structure": "a guess, made by putting other elements into another crystal's structure, and relaxing or resizing it with learned potentials"}, "values": {"plasma_frequency_eV": 3.94, "rms_fermi_velocity_1e5_m_per_s": 4.95, "resistivity_times_mean_free_path_1e-16_ohm_m2": 16.8, "lowest_plasma_frequency_eV": 3.64, "highest_plasma_frequency_eV": 4.14, "resistivity_times_mean_free_path_along_best_axis_1e-16_ohm_m2": 15.2, "resistivity_times_mean_free_path_along_worst_axis_1e-16_ohm_m2": 18.7}, "ground_state": {"method": "r²SCAN", "program": "dft", "energy_above_hull_meV_per_atom": 4, "magnetic_order": "none"}, "notes_on_the_results": {"notes": ["The plasma frequency is 4.14 eV along b, 4.01 at 8° from the normal to the ab plane and 3.64 at 8° from a, with a root mean square of 3.94. On their own k-mesh, these sums have 0.61 states per eV and atom at the Fermi level.", "The resistivity times λ is 15.2 × 10⁻¹⁶ Ω m² along b, 16.8 at 5° from the normal to the ab plane and 18.7 at 5° from a, with a harmonic mean of 16.8."]}, "run_times": {"this_property": ["r²SCAN single point with band energies, 8 runs (8 atoms, 240 k-points): from 18 s (bands at 109 k-points) to 37 s (bands at 1,024 k-points) on 16 vCPUs (Intel Xeon), summing to 4.0 min.", "BoltzTraP2, band interpolation and Boltzmann transport, 4 runs (8 atoms, 6 bands): from 3 s (109 irreducible k-points) to 21 s (2,047 irreducible k-points) on 4 vCPUs (AMD EPYC), summing to 33 s.", "Together these used 66 vCPU-minutes."]}}